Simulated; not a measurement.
{"formula": "CuPaS3", "space_group": "Cmcm", "property": "effective masses", "method": {"name": "r²SCAN without spin–orbit coupling or phonons, as the bare bands' conductivity masses, averaged over each edge's carriers at 300 K", "program": "The DFT code and BoltzTraP2 26.3.1"}, "notes": ["A carrier's mass is the harmonic mean over directions.", "The distance to the next band is the least at one k-point, among the states within 0.1 eV of the edge.", "In reality an actinide's 5f bands are much changed by spin–orbit coupling and by correlation, which are left out, so the figures for any edge that is made of them are only a rough guide.", "Coordinates of k are in the reciprocal axes of the conventional cell.", "The remaining notes are on the crystal's structure and ground state.", "Few compounds of Pa have been made, so a missing competing phase is likelier than usual.", "The ground state's two gaps alone don't show whether spin–orbit coupling has inverted the bands.", "r²SCAN puts Cu's and Ag's filled d levels too high, so such a compound's gap is typically 0.6 to 1.1 eV too narrow, and can close.", "With spin–orbit coupling a gap in r²SCAN is usually too narrow, unless the bands are inverted, so it needn't be nearer the real one than the gap without."], "caution": "Some of these results are doubtful; see the notes after them.", "values": {"electron_mass_mₑ": 8.8, "electron_masses_by_direction_mₑ": {"along a": 5.0, "along c": 9.8, "along b": 26}, "electron_density_of_states_mass_mₑ": 20, "effective_density_of_conduction_states_at_300_K_per_cm3": 2.3e+21, "conduction_bottom_at": "near k = (0.4, 1, 0.5)", "distance_to_the_next_conduction_band_eV": 0.0, "hole_mass_mₑ": 0.33, "hole_masses_by_direction_mₑ": {"along c": 0.17, "along a": 0.37, "along b": 1.6}, "hole_density_of_states_mass_mₑ": 0.44, "effective_density_of_valence_states_at_300_K_per_cm3": 7.2e+18, "valence_top_at": "Γ", "distance_to_the_next_valence_band_eV": 0.53}, "structure": {"cell": {"a": 3.77, "b": 12.471, "c": 8.553}, "sites": [["Cu", "4c", 0, 0.0199, 0.25], ["Pa", "4c", 0, 0.7624, 0.25], ["S", "4c", 0, 0.4176, 0.25], ["S", "8f", 0, 0.1575, 0.07]], "relaxed_in": "r²SCAN", "starting_structure": "a guess, made by putting other elements into another crystal's structure, and relaxing or resizing it with learned potentials"}, "ground_state": {"method": "r²SCAN", "program": "dft", "energy_above_hull_meV_per_atom": 0, "magnetic_order": "none"}, "notes_on_the_results": {"notes": ["The gap of these bands, 0.23 eV, is well under HSE06's with spin–orbit coupling, 0.78, so a light band's mass is probably too light.", "The remaining notes are on the crystal's structure and ground state.", "Learned potentials relaxed some other structures of this formula and put them higher, and DFT didn't calculate them, so one may still be lower."], "on_the_method": {"known_error": "We have no test on bands as narrow as its electrons', whose masses depend strongly on the functional, and whose real carriers often hop as small polarons."}}, "run_times": {"this_property": ["r²SCAN single point with band energies, 2 runs (10 atoms, 120 k-points): 17 s (bands at 1 k-point) and 20 s (bands at 66 k-points) on 4 vCPUs (Intel Xeon).", "r²SCAN single point with band energies, 5 runs (10 atoms, 120 k-points): from 8 s (bands at 190 k-points) to 14 s (bands at 288 k-points) on 16 vCPUs (AMD EPYC), summing to 56 s.", "BoltzTraP2, band interpolation and Boltzmann transport (10 atoms, 8 bands, 706 irreducible k-points): 26 s on 4 vCPUs (Intel Xeon).", "Together these used 19 vCPU-minutes."]}}